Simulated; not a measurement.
{"formula": "ScAu6Si2", "space_group": "P4/mmm", "property": "plasma frequency and Fermi velocity", "method": {"name": "r²SCAN", "program": "The DFT code and BoltzTraP2 26.3.1", "known_error": "In our tests on 28 metals, its plasma frequencies missed the measured ones by 13% in the median and were mostly too high, most of all in the magnets Fe and FeSn, at 1.7 and 2.6 times the measured."}, "notes": ["BoltzTraP2 interpolated the bands from 798 irreducible k-points. The sums over the Fermi surface are at 300 K, without spin–orbit coupling. The plasma frequency is Drude's, unscreened. All electrons are taken to have one mean free path λ, which isn't calculated. Correlations that make electrons heavier are left out."], "structure": {"cell": {"a": 4.181, "c": 9.029}, "sites": [["Sc", "1a", 0, 0, 0], ["Au", "1b", 0, 0, 0.5], ["Au", "1d", 0.5, 0.5, 0.5], ["Au", "4i", 0, 0.5, 0.2658], ["Si", "2h", 0.5, 0.5, 0.1239]], "relaxed_in": "r²SCAN", "starting_structure": "a guess, made by putting other elements into a known structure and scaling its cell"}, "values": {"plasma_frequency_eV": 5.04, "rms_fermi_velocity_1e5_m_per_s": 7.41, "resistivity_times_mean_free_path_1e-16_ohm_m2": 14.9, "lowest_plasma_frequency_eV": 4.99, "highest_plasma_frequency_eV": 5.07, "resistivity_times_mean_free_path_along_best_axis_1e-16_ohm_m2": 14.8, "resistivity_times_mean_free_path_along_worst_axis_1e-16_ohm_m2": 15.0}, "ground_state": {"method": "r²SCAN", "program": "dft", "energy_above_hull_meV_per_atom": 76, "magnetic_order": "none"}, "notes_on_the_results": {"notes": ["The plasma frequency is 5.07 eV in the ab plane and 4.99 along c, with a root mean square of 5.04. On their own k-mesh, these sums have 0.31 states per eV and atom at the Fermi level.", "The resistivity times λ is 14.8 × 10⁻¹⁶ Ω m² in the ab plane and 15.0 along c, with a harmonic mean of 14.9."]}, "run_times": {"this_property": ["r²SCAN single point with band energies, 2 runs (9 atoms, 294 k-points): 17 s (bands at 60 k-points) and 21 s (bands at 126 k-points) on 4 vCPUs (AMD EPYC).", "r²SCAN single point with band energies, 5 runs (9 atoms, 294 k-points): from 8 s (bands at 312 k-points) to 34 s (bands at 798 k-points) on 16 vCPUs (AMD EPYC), summing to 92 s.", "BoltzTraP2, band interpolation and Boltzmann transport, 4 runs (9 atoms, 5 bands): from 8 s (60 irreducible k-points) to 15 s (312 irreducible k-points) on 4 vCPUs (AMD EPYC), summing to 46 s.", "Together these used 30 vCPU-minutes."]}}